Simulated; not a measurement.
{"formula": "NaBa2ReN4", "space_group": "P2_1/m", "property": "effective masses", "method": {"name": "r²SCAN without spin–orbit coupling or phonons, as the bare bands' conductivity masses, averaged over each edge's carriers at 300 K", "program": "The DFT code and BoltzTraP2 26.3.1", "known_error": "We have no test on bands as narrow as its holes', whose masses depend strongly on the functional, and whose real carriers often hop as small polarons, while in our tests the electrons' masses of 12 semiconductors were 8% off HSE06's."}, "notes": ["A carrier's mass is the harmonic mean over directions.", "The distance to the next band is the least at one k-point, among the states within 0.1 eV of the edge.", "Coordinates of k are in the reciprocal axes of the conventional cell.", "The remaining notes are on the crystal's structure and ground state.", "The gap in r²SCAN is typically 20 to 30% too narrow, by our tests."], "values": {"electron_mass_mₑ": 0.86, "electron_masses_by_direction_mₑ": {"at 13° from c": 0.59, "along b": 0.75, "at 13° from the normal to the bc plane": 2.1}, "electron_density_of_states_mass_mₑ": 0.97, "effective_density_of_conduction_states_at_300_K_per_cm3": 2.4e+19, "conduction_bottom_at": "Γ", "distance_to_the_next_conduction_band_eV": 0.63, "hole_mass_mₑ": 6.5, "hole_masses_by_direction_mₑ": {"along b": 3.9, "at 18° from c": 8.5, "at 18° from the normal to the bc plane": 11}, "hole_density_of_states_mass_mₑ": 13, "effective_density_of_valence_states_at_300_K_per_cm3": 1.2e+21, "valence_top_at": "near k = (0.53, 0, −0.32)", "distance_to_the_next_valence_band_eV": 0.0}, "structure": {"cell": {"a": 6.477, "b": 6.118, "c": 7.565, "beta": 102.63}, "sites": [["Na", "2e", 0.2226, 0.25, 0.2982], ["Ba", "2e", 0.7514, 0.25, 0.4611], ["Ba", "2e", 0.7568, 0.25, 0.9625], ["Re", "2e", 0.2188, 0.25, 0.7865], ["N", "2e", 0.3554, 0.25, 0.0222], ["N", "2e", 0.4098, 0.25, 0.6399], ["N", "4f", 0.0464, 0.0131, 0.7404]], "relaxed_in": "r²SCAN", "starting_structure": "a guess, made by putting other elements into another crystal's structure, and relaxing or resizing it with learned potentials"}, "ground_state": {"method": "r²SCAN", "program": "dft", "energy_above_hull_meV_per_atom": 0, "magnetic_order": "none"}, "run_times": {"this_property": ["r²SCAN single point with band energies, 5 runs (16 atoms, 36 k-points): from 10 s (bands at 289 k-points) to 23 s (bands at 320 k-points) on 16 vCPUs, summing to 85 s.", "r²SCAN single point with band energies (16 atoms, 36 k-points, bands at 1 k-point): 20 s on 4 vCPUs (Intel Xeon).", "BoltzTraP2, band interpolation and Boltzmann transport (16 atoms, 8 bands, 570 irreducible k-points): 9 s on 4 vCPUs (AMD EPYC).", "Together these used 25 vCPU-minutes."]}}